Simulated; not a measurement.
{"formula": "Sr2TcO3N", "space_group": "Cmcm", "property": "orbital make-up of the electronic states", "method": {"name": "r²SCAN, with Löwdin's projections of the states", "program": "our DFT code", "known_error": "In our tests on 61 crystals, our DFT code and VASP agreed within 0.05 eV on a centre and 1 point on a share nine times in ten, but another choice of orbitals often changes a share by 10 to 60% of itself, and typically moves a centre by 0.1 eV, or by 0.3 for an early metal's d and 0.7 for a metal's p."}, "notes": ["Our DFT code projects the states on free atoms' orbitals, made orthogonal by Löwdin's method, and our own script averages over energy, so counts and shares are approximate.", "A shell's centre is the mean energy of the middle 80% of its filled states, over all its element's atoms, and its marks are the means around their 10% and 90% points. Its count includes its share of the bonds, so a formally empty shell has one too.", "What a shell has below the lowest energy that is counted, as in the 2s bands of N, O and F, is left out, so its count can be short.", "Energies are from the valence-band top, and states are counted down to −12 eV. A shell may have gaps between its marks, so its centre is a mean and needn't be a level. Weight in a distant band can pull a mark far out, and the centre too.", "The shares of the highest filled and the lowest empty state are means over any states that are degenerate with them. Those within 0.3 eV can differ, since a flatter band nearby can outweigh that state.", "The rest of the states lies in shells that aren't named, such as most elements' outer s, or in no orbital, as between the atoms. Most metals' empty p shells aren't projected on, so their neighbours' counts and shares take in part of that weight.", "The empty d shell of Sr is projected on for the shares, and not for the counts.", "The d shell of Sr is wide enough to take in part of the neighbours' states, so its weight in the filled states can be too high.", "The remaining notes are on the crystal's structure and ground state.", "r²SCAN can choose the wrong magnetic order, or give one to a crystal that really has none."], "caution": "The crystal's structure or ground state is in some doubt; see the notes after the results.", "values": {"filled_shells": {"Tc 4d": {"electrons_per_atom": 4.8, "centre_eV": -4.27, "lower_mark_eV": -6.8, "upper_mark_eV": -0.3}, "O 2p": {"electrons_per_atom": 5.2, "centre_eV": -3.27, "lower_mark_eV": -5.4, "upper_mark_eV": -1.9}, "N 2p": {"electrons_per_atom": 4.0, "centre_eV": -4.55, "lower_mark_eV": -6.8, "upper_mark_eV": -1.9}}, "shares_within_0.3_eV_of_the_valence_band_top_percent": {"Tc 4d": 60, "O 2p": 27, "N 2p": 7, "Sr 4d": 4, "the rest": 2}, "shares_within_0.3_eV_of_the_conduction_band_bottom_percent": {"Tc 4d": 68, "O 2p": 25, "Sr 4d": 4, "N 2p": 1, "the rest": 2}, "shares_of_the_highest_filled_state_percent": {"Tc 4d": 63, "O 2p": 28, "N 2p": 3, "Sr 4d": 3, "the rest": 2}, "shares_of_the_lowest_empty_state_percent": {"Tc 4d": 67, "O 2p": 26, "Sr 4d": 5, "the rest": 1}}, "structure": {"cell": {"a": 12.795, "b": 5.509, "c": 5.484}, "sites": [["Sr", "8g", 0.1468, 0.2286, 0.25], ["Tc", "4c", 0, 0.7209, 0.25], ["O", "4a", 0, 0, 0], ["O", "8g", 0.1615, 0.7524, 0.25], ["N", "4b", 0, 0.5, 0]], "relaxed_in": "r²SCAN", "starting_structure": "a guess, made by putting other elements into another crystal's structure, and relaxing or resizing it with learned potentials"}, "ground_state": {"method": "r²SCAN", "program": "our DFT code", "energy_above_hull_meV_per_atom": 0, "magnetic_order": "antiferromagnetic"}, "notes_on_the_results": {"notes": ["The remaining notes are on the crystal's structure and ground state.", "In its magnetic order, a distortion strains the crystal by up to 0.6%, which is averaged out in the structure that is given.", "Without a U, the gap in r²SCAN of a compound with moments on an open d shell can be several times too narrow."]}, "run_times": {"this_property": ["Our DFT code, r²SCAN single point with density of states, 2 runs (28 atoms, 80 k-points, 576-point k-mesh for the density of states, spin-polarised): 4.5 to 4.7 min each on 16 vCPUs (AMD EPYC).", "Of these, the runs added for the analysis of the shells (methods run: r²SCAN) used 71 vCPU-minutes.", "Of these, the runs added for the analysis of the band edges (methods run: r²SCAN) used 75 vCPU-minutes.", "A calculation may also rest on runs that weren't added for it."]}}